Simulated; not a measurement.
{"series": "Adsorption of RuCp2 on hydroxylated HfO₂, beyond DFT", "what_changes": "its form and face", "about": "These values are gathered from the members' own records, and the series may have further members that aren't given here. A pair of members is compared in the methods that have both. The methods disagree on it if two put it in opposite orders, each by more than any stated margin, and it's otherwise too close to tell if one is within that margin. Signs are counted likewise. A percentage is null where the mean size is within the margin. Agreement between methods doesn't show that they're right.", "quantities": [{"quantity": "adsorption energy, in eV", "methods_and_checks": ["Plane-wave PAW DFT, with one adsorbate in a periodic slab's cell. A learned potential proposed the poses, r²SCAN+rVV10 relaxed the best, and the other functionals took its lowest structure, which they relaxed again on metals and left as it was elsewhere, so another form may be lower in them. Each value is for the lowest structure found in which the adsorbate stays whole, counted from the clean slab and the free adsorbate, and is negative for binding. A member that reacted in every start, or in effect in its lowest structure, is missing. Reactions weren't searched for and no barrier was calculated, so a member with no remark on a lower product may be only metastable too. Members can also differ in their cell, as each one's coverage shows, and unlike surfaces in their slab's thickness and in how fully they're ended. The methods beyond DFT are single points on r²SCAN+rVV10's structures. The RPA takes the whole slab and PBEsol's orbitals, and rSE adds renormalised single excitations. A CCSD(T)-corrected value is RPA+rSE's on the slab, or failing that r²SCAN+rVV10's, plus CCSD(T)'s difference from it on a capped cluster."], "members": [{"member": "hydroxylated monoclinic HfO₂(-111), with 2.3 terminal OH and 2.3 bridging OH per nm²", "note": "0.8 per nm²; C bonded to the surface's Hf at 2.86 Å; in r²SCAN+rVV10 its class is unchecked against measurements; in RPA+rSE its class is unchecked against measurements", "RPA+rSE": -0.78, "RPA": -0.62, "r²SCAN+rVV10": -0.82, "rev-vdW-DF2": -0.6, "RPBE-D3": -0.66, "HSE06-D3": -0.9, "ωB97M-V": -0.85}, {"member": "hydroxylated monoclinic HfO₂(001), with 7.6 bridging OH per nm²", "note": "0.9 per nm²; no bond to the surface; in r²SCAN+rVV10 its class is unchecked against measurements; in RPA+rSE its class is unchecked against measurements", "RPA+rSE": -0.71, "RPA": -0.52, "r²SCAN+rVV10": -0.75, "rev-vdW-DF2": -0.6, "RPBE-D3": -0.74, "HSE06-D3": -0.88, "ωB97M-V": -0.81}, {"member": "amorphous HfO₂ with 6.7 OH per nm²", "note": "0.8 per nm²; no bond to the surface, reaching below the outermost atoms; in r²SCAN+rVV10 its class is unchecked against measurements; in RPA+rSE its class is unchecked against measurements", "RPA+rSE": -1.01, "RPA": -0.79, "r²SCAN+rVV10": -1.05, "rev-vdW-DF2": -0.86, "RPBE-D3": -1.1, "HSE06-D3": -1.22, "ωB97M-V": -1.14}], "agreement": {"margin": 0.05, "all methods": {"on_each_member's_sign": {"agree": 3, "disagree": 0}, "on_each_pair's_order": {"agree": 2, "disagree": 1}}, "RPA against RPA+rSE": {"on_each_member's_sign": {"agree": 3, "disagree": 0}, "on_each_pair's_order": {"agree": 3, "disagree": 0}, "mean_difference": 0.19, "mean_absolute_difference_as_percent_of_the_mean_size": 22.8, "mean_absolute_difference_in_changes_between_members_as_percent_of_their_mean_size": 20.0}, "r²SCAN+rVV10 against RPA+rSE": {"on_each_member's_sign": {"agree": 3, "disagree": 0}, "on_each_pair's_order": {"agree": 3, "disagree": 0}, "mean_difference": -0.04, "mean_absolute_difference_as_percent_of_the_mean_size": 4.8, "mean_absolute_difference_in_changes_between_members_as_percent_of_their_mean_size": 0.0}, "rev-vdW-DF2 against RPA+rSE": {"on_each_member's_sign": {"agree": 3, "disagree": 0}, "on_each_pair's_order": {"agree": 2, "disagree": 0, "too_close_to_tell": 1}, "mean_difference": 0.147, "mean_absolute_difference_as_percent_of_the_mean_size": 17.6, "mean_absolute_difference_in_changes_between_members_as_percent_of_their_mean_size": 23.3}, "RPBE-D3 against RPA+rSE": {"on_each_member's_sign": {"agree": 3, "disagree": 0}, "on_each_pair's_order": {"agree": 2, "disagree": 1}, "mean_difference": 0.0, "mean_absolute_difference_as_percent_of_the_mean_size": 9.6, "mean_absolute_difference_in_changes_between_members_as_percent_of_their_mean_size": 70.0}, "HSE06-D3 against RPA+rSE": {"on_each_member's_sign": {"agree": 3, "disagree": 0}, "on_each_pair's_order": {"agree": 2, "disagree": 0, "too_close_to_tell": 1}, "mean_difference": -0.167, "mean_absolute_difference_as_percent_of_the_mean_size": 20.0, "mean_absolute_difference_in_changes_between_members_as_percent_of_their_mean_size": 30.0}, "ωB97M-V against RPA+rSE": {"on_each_member's_sign": {"agree": 3, "disagree": 0}, "on_each_pair's_order": {"agree": 2, "disagree": 0, "too_close_to_tell": 1}, "mean_difference": -0.1, "mean_absolute_difference_as_percent_of_the_mean_size": 12.0, "mean_absolute_difference_in_changes_between_members_as_percent_of_their_mean_size": 20.0}}}]}